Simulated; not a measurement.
{"formula": "BaLa4Si3O13", "space_group": "P6_3", "property": "Pockels effect", "method": {"name": "r²SCAN perturbation theory for χ⁽²⁾, the Raman tensors, the Born charges and the vibrations at Γ, in a clamped cell at 0 K and at low optical frequency", "program": "The DFT code, with our own scripts for combining those by Veithen, Gonze and Ghosez's formula", "known_error": "The error of these figures isn't known, since our tests against measurement counted no such run."}, "notes": ["The remaining notes are on the crystal's structure and ground state.", "The gap in r²SCAN is typically 20 to 30% too narrow, by our tests."], "caution": "Some of these results are doubtful; see the notes after them.", "values": {"largest_r_pm_per_V": null, "largest_n3r_pm_per_V": null, "largest_n3r_over_the_permittivity_along_the_field_pm_per_V": null}, "structure": {"cell": {"a": 9.77, "c": 7.351}, "sites": [["Ba", "2b", "1/3", "2/3", 0.0004], ["La", "2b", "1/3", "2/3", 0.4985], ["La", "6c", 0.0113, 0.2422, 0.753], ["Si", "6c", 0.0267, 0.3941, 0.2489], ["O", "2a", 0, 0, 0.2411], ["O", "6c", 0.0771, 0.3275, 0.4265], ["O", "6c", 0.0962, 0.3453, 0.0733], ["O", "6c", 0.1129, 0.5858, 0.2716], ["O", "6c", 0.1639, 0.6884, 0.7281]], "relaxed_in": "r²SCAN", "starting_structure": "a guess, made by putting other elements into another crystal's structure, and relaxing or resizing it with learned potentials"}, "ground_state": {"method": "r²SCAN", "program": "dft", "energy_above_hull_meV_per_atom": 0, "magnetic_order": "none"}, "notes_on_the_results": {"notes": ["This run failed a check, so its figures are only in these notes, as calculated, and aren't given as values. The polar vibrations' springs are so weak, above all that of the one at 37 cm⁻¹, that an error of 0.06 eV/Å² in the force constants could change the result by more than a quarter. That vibration's kinetic energy is 56% La and 33% O.", "The electrons' response keeps r²SCAN's own gap, which is about 5.2 eV on its k-mesh, though a mesh can miss the band edges. The cell is clamped, as above its acoustic resonances, so the part that a piezoelectric strain adds is left out.", "r in pm/V, with its electrons' and its ions' parts in brackets, and x along a and z along c: r₅₁ = +1.27 (−0.02, +1.28), r₄₁ = +0.57 (0.00, +0.57), r₃₃ = +0.26 (+0.07, +0.19), r₁₃ = +0.01 (−0.02, +0.02), and symmetry gives the rest.", "The largest coefficient for any polarisation of the light and direction of the field is 1.39 pm/V, for light polarised at θ = 45° from z, at any φ, and a field at θ = 84° and at the light's φ minus 24°. The clamped permittivity along that field is 23.1.", "Of that coefficient, taken as positive, the electrons give −0.02 pm/V and the ions +1.41. The ions' largest part comes from the vibration at 37 cm⁻¹ (+1.83 pm/V, with its kinetic energy 56% on La and 33% on O). An assumed error of 0.06 eV/Å² in the force constants could change the largest r by about 0.60 pm/V.", "The electrons' refractive index n at low frequency is 1.888 for light polarised across c and 1.861 along it. A field E changes the refractive index n by −n³rE/2.", "The product n³r reaches 9.17 pm/V, for about the same light and field as r.", "The ratio of n³r to the clamped permittivity along the field reaches 0.40 pm/V, for light polarised at θ = 45° from z, at any φ, and a field at θ = 72° and at the light's φ minus 24°. There n is 1.874, the clamped permittivity is 22.3, and r is 1.36 pm/V, of which the electrons give −0.01 pm/V and the ions +1.37. The ions' largest part comes from the vibration at 37 cm⁻¹ (+1.74 pm/V, with its kinetic energy 56% on La and 33% on O). An assumed error of 0.06 eV/Å² in the force constants could change the r in the largest n³r over the permittivity by about 0.58 pm/V."]}, "run_times": {"this_property": ["r²SCAN DFPT Raman tensors and χ⁽²⁾ with their ground state (42 atoms, 12 k-points, further k-points of its own for the field's response): 2.1 min on 16 vCPUs (Intel Xeon).", "r²SCAN DFPT Γ-point phonons, permittivity and Born charges with their ground state (42 atoms, 3×3×3 k-mesh, further k-points of its own for the field's response): 4.2 min on 16 vCPUs (Intel Xeon).", "Together these used 1.7 vCPU-hours."]}}